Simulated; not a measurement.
{"property": "nucleation of a metal on a surface: a small cluster", "metal": "Rh", "atoms": 2, "substrate": "Si(111), with one H on each top Si atom", "series": ["Rh clusters on Si(111), with one H on each top Si atom, by the number of atoms", "Clusters of 2 atoms on Si(111), with one H on each top Si atom, by the metal", "Clusters of 2 Rh atoms, by the substrate"], "slab": "The slab was cut from the bulk crystal, with 3 bilayers and an H-capped back. The lowest bilayer and its H are held. Its cell has 72 atoms.", "method": "Plane-wave PAW DFT, with a dipole correction, a 2×2 k-mesh and 0.03 eV of Gaussian smearing, from which the energies are extrapolated to none. r²SCAN+rVV10 (cutoff 510 eV) chose the structures. PBEsol (510 eV) and rev-vdW-DF2 (510 eV) relaxed those again wherever they give a value, with no wider search. All are on r²SCAN+rVV10's lattice. HSE06+D3(BJ) (510 eV) gives single points on r²SCAN+rVV10's structures. In the DFT code each final energy had a search for lower electronic states with collinear spins, which doesn't try every magnetic order. There is no spin–orbit, zero-point or thermal term, and no vibrations were calculated. The free atom is in each method's lowest state, which needn't be the real atom's.", "search": "The learned potentials PET-MAD-S v1.6.0 and PET-OMat-S v1.0.0 (with D3) and a third one relaxed 486 random, grown and altered starts, some of them as deep as the lone adatom, and any that split or came within 4.3 Å of its periodic image was dropped. r²SCAN+rVV10 at 450 eV on a 1×1 k-mesh shifted off Γ began to relax 12 of their low structures, and went on with 4, of which 3 had the full settings. A potential also chose some of the relaxations' steps, but every structure here ends on DFT's own forces (at most 0.06 eV/Å, or 0.08 in the other relaxed methods). The lone adatom was relaxed from a structure that another search had found.", "definitions": "On the learned potentials most of this metal's clusters break bonds of this surface, so flat and heaped ones aren't compared. The energies are of the lowest structure that was met by relaxing clusters onto the surface, and include any reaction, so the binding against free atoms is only a lower bound. A positive binding is a gain.", "known_errors": "This method missed our own marks against measurements. In r²SCAN+rVV10, dimers' binding on metals had a median error of 47% (0.09 eV; always guessing the measured median gives 34%), too strong in 6 of 14, with the right sign in 10 of 11 changes over 0.1 eV. Lone atoms' binding, nearly all on metals, had a median error of 26% (0.53 eV; always guessing the measured median gives 15%), too strong in 21 of 26, with the right sign in 48 of 62 changes over 0.1 eV. Whether the flat cluster of six is the lower gave the observed wetting in 50 of 59 pairs, and wrongly said 'wets' in 9 and 'does not wet' in 0, while guessing that metals alone are wetted gets 50. No nitride, silica or passivated face was among these. A search of twice the effort from another seed, on 5 random pairs of this sort, ended over 0.1 eV lower for 3 of 10 structures and as much higher for 1 (by at most 0.6 eV, or 4% of that one's binding against free atoms).", "doubts": ["Some of these results are doubtful; see the notes after them."], "energies_eV": {"binding per atom, against lone adatoms": {"r²SCAN+rVV10": 0.34, "PBEsol": 0.37, "rev-vdW-DF2": 0.36, "HSE06+D3(BJ)": 0.34}, "energy per atom over the bulk metal": {"r²SCAN+rVV10": 0.82, "PBEsol": 0.42, "rev-vdW-DF2": 0.92}, "binding per atom, against free atoms": {"r²SCAN+rVV10": 4.97, "PBEsol": 6.26, "rev-vdW-DF2": 5.19, "HSE06+D3(BJ)": 4.57}}, "agreement_on_the_sign": {"binding per atom, against lone adatoms": "all 4 methods agree"}, "structures_in_r²SCAN+rVV10": {"surface_cell_ang": [[11.53, 0.0], [-5.77, 9.99]], "lowest": {"shape": "a line", "raised_atoms": 0, "distances_between_neighbours_ang": [2.82], "each_atom's_nearest_in_the_slab_ang": ["Si 2.35, Si 2.43, Si 2.46, Si 2.54, Si 2.55, Si 2.58", "Si 2.37, Si 2.47, Si 2.48, Si 2.52, Si 2.56, Si 2.60"], "heights_over_the_clean_slab's_highest_atom_but_H_ang": [-2.56, -1.39], "largest_move_of_a_slab_atom_but_H_ang": 0.33, "atoms'_Hirshfeld_moments_muB": [0.0, 0.0], "moment_of_the_cell_muB": 0.0, "highest_filled_and_lowest_empty_level_on_the_mesh_from_the_vacuum_eV": [-4.59, -4.33], "binding_within_the_cluster_lifted_off_and_frozen_eV": 1.68, "binding_of_that_frozen_cluster_to_the_slab_eV": 8.26, "distance_to_its_periodic_image_ang": 9.3, "atoms_from_its_middle_ang": ["Rh 1.04 0.76 -0.58", "Rh -1.04 -0.76 0.58"], "nearest_slab_atoms_ang": ["Si 3.03 1.83 -1.21", "Si -3.05 -1.79 1.30", "Si 0.99 -1.64 -0.97", "Si -1.04 1.89 -1.28", "Si -0.99 1.67 1.04", "Si 1.03 -1.85 1.40", "Si -0.95 -0.39 -1.91", "Si 0.94 0.44 1.93", "Si 1.00 2.90 -1.96", "Si -1.02 -2.84 2.07", "Si 2.89 -0.44 -1.92", "Si -2.88 0.49 1.94", "Si -2.89 -1.61 -1.06", "Si 2.87 1.65 1.15"]}}, "states_in_HSE06+D3(BJ)": {"lowest": {"moment_of_the_cell_muB": 0.0, "highest_filled_and_lowest_empty_level_on_the_mesh_from_the_vacuum_eV": [-4.75, -4.28]}, "clean slab": {"band_edges_from_the_vacuum_on_a_3x3_mesh_through_Gamma_eV": [-5.15, -3.44]}}, "lone_adatom": {"binding_against_the_free_atom_eV": {"r²SCAN+rVV10": 4.63, "PBEsol": 5.89, "rev-vdW-DF2": 4.83, "HSE06+D3(BJ)": 4.23}, "in_r²SCAN+rVV10": {"each_atom's_nearest_in_the_slab_ang": ["Si 2.42, Si 2.43, Si 2.43, Si 2.49, Si 2.68, Si 2.68"], "heights_over_the_clean_slab's_highest_atom_but_H_ang": [-2.38], "largest_move_of_a_slab_atom_but_H_ang": 0.1, "atoms'_Hirshfeld_moments_muB": [0.4], "moment_of_the_cell_muB": 1.0, "work_function_eV": 4.56}}, "free_atom's_unpaired_electrons": {"r²SCAN+rVV10": 3.0, "PBEsol": 3.0, "rev-vdW-DF2": 3.0, "HSE06+D3(BJ)": 3.0}, "bulk_metal_cohesive_energy_eV": {"r²SCAN+rVV10": 5.79, "PBEsol": 6.67, "rev-vdW-DF2": 6.11}, "clean_slab_in_r²SCAN+rVV10": {"band_edges_from_the_vacuum_on_a_3x3_mesh_through_Gamma_eV": [-4.92, -3.63]}, "notes_on_the_results": {"doubts": ["The lone adatom lies 2.4 Å below the slab's highest atom but H, and so in the surface or a hollow of it.", "An atom of the lowest cluster lies 2.6 Å below the slab's highest atom but H, and so in the surface or a hollow of it.", "The cluster that the energies use lies wholly beneath the slab's top layer, so they say nothing of how the metal binds to this surface or wets it.", "On the learned potentials, bonds of the slab parted under 100% of the clusters of four that were let down on it. Such structures are many, so a lower one may well have been missed, for the lone adatom too."]}, "run_times": ["relaxations with a learned potential, and not DFT, 3 runs (73 to 74 atoms): 12 to 27 s each on one shared H100.", "search for a cluster's structures on the learned potential PET-MAD-S v1.6.0, 2 runs (73 to 74 atoms): 261 to 912 s each on 8 vCPUs (AMD EPYC).", "search for a cluster's structures on the learned potential PET-OMat-S v1.0.0, 2 runs (73 to 74 atoms): 156 to 725 s each on 8 vCPUs (AMD EPYC).", "r²SCAN+rVV10 points of a first look at a cluster, in the DFT code, 10 runs (73 to 74 atoms): 71 to 142 s each on 8 vCPUs (AMD EPYC).", "r²SCAN+rVV10 points of a first look at a cluster (first steps chosen on PET-MAD-S v1.6.0, corrected to them), in the DFT code, 2 runs (73 to 74 atoms): 88 to 131 s each on 8 vCPUs (AMD EPYC).", "r²SCAN+rVV10 points of a first look at a cluster (first steps chosen on PET-OMat-S v1.0.0, corrected to them), in the DFT code, 4 runs (73 to 74 atoms): 110 to 157 s each on 8 vCPUs (AMD EPYC).", "r²SCAN+rVV10 points that relax a cluster, in the DFT code, 2 runs (73 to 74 atoms): 94 to 121 s each on 8 vCPUs (AMD EPYC).", "r²SCAN+rVV10 points that relax a cluster (first steps chosen on PET-MAD-S v1.6.0, corrected to them), in the DFT code, 2 runs (73 to 74 atoms): 127 to 159 s each on 8 vCPUs (AMD EPYC).", "r²SCAN+rVV10 points that relax a cluster, with the search for lower states, in the DFT code, 2 runs (73 to 74 atoms): 285 to 647 s each on 16 vCPUs (AMD EPYC, Intel Xeon).", "r²SCAN+rVV10 points that relax a cluster, with the search for lower states (first steps chosen on PET-MAD-S v1.6.0, corrected to them), in the DFT code (74 atoms): 269 s on 16 vCPUs (AMD EPYC).", "search for a cluster's structures at the lone adatom's depth, on the learned potential PET-MAD-S v1.6.0 (74 atoms): 120 s on 16 vCPUs (AMD EPYC).", "search for a cluster's structures at the lone adatom's depth, on the learned potential PET-OMat-S v1.0.0 (74 atoms): 62 s on 16 vCPUs (AMD EPYC).", "r²SCAN+rVV10 points of a first look at a cluster (first steps chosen on PET-MAD-S v1.6.0, corrected to them), in the DFT code, 2 runs (74 atoms): 22 s each on one H100.", "r²SCAN+rVV10 points of a first look at a cluster (first steps chosen on PET-OMat-S v1.0.0, corrected to them), in the DFT code, 2 runs (74 atoms): 19 to 38 s each on one H100.", "r²SCAN+rVV10 points that relax a cluster (first steps chosen on PET-OMat-S v1.0.0, corrected to them), in the DFT code, 2 runs (74 atoms): 19 to 25 s each on one H100.", "r²SCAN+rVV10 points that relax a cluster, with the search for lower states (first steps chosen on PET-OMat-S v1.0.0, corrected to them), in the DFT code (74 atoms): 53 s on one H100.", "PBEsol points that relax a cluster, with the search for lower states (first steps chosen on PET-OMat-S v1.0.0, corrected to them), in the DFT code (74 atoms): 29 s on one H100.", "rev-vdW-DF2 points that relax a cluster, with the search for lower states (first steps chosen on PET-OMat-S v1.0.0, corrected to them), in the DFT code (74 atoms): 29 s on one H100.", "HSE06+D3(BJ) single point of a cluster on its slab, with the search for lower states, in the DFT code, 3 runs (73 to 74 atoms): 28 to 52 s each on one H100.", "r²SCAN+rVV10 single points of a cluster lifted off its slab, with the search for lower states, in the DFT code (2 atoms): 23 s on one H100.", "r²SCAN+rVV10 relaxation of a clean slab (72 atoms): 62 s on 16 vCPUs (AMD EPYC).", "test of whether clusters break a slab's bonds, on the learned potential PET-MAD-S v1.6.0 (76 atoms): 275 s on 4 vCPUs (AMD EPYC).", "test of whether clusters break a slab's bonds, on the learned potential PET-OMat-S v1.0.0 (76 atoms): 226 s on 4 vCPUs (AMD EPYC).", "drawing of a cluster's random starts, 5 runs (73 to 75 atoms): 1 to 2 s each on 4 vCPUs (AMD EPYC).", "r²SCAN+rVV10 points that relax a cluster (first steps chosen on PET-OMat-S v1.0.0, corrected to them), in the DFT code (73 atoms): 45 s on 8 vCPUs (AMD EPYC).", "r²SCAN+rVV10 points that relax a cluster, with the search for lower states (first steps chosen on PET-OMat-S v1.0.0, corrected to them), in the DFT code (73 atoms): 161 s on 16 vCPUs (AMD EPYC).", "PBEsol relaxation of a clean slab, 2 runs (72 atoms): 11 to 63 s each on 16 vCPUs (AMD EPYC).", "PBEsol points that relax a cluster, with the search for lower states, in the DFT code (73 atoms): 112 s on 16 vCPUs (AMD EPYC).", "rev-vdW-DF2 relaxation of a clean slab, 2 runs (72 atoms): 18 to 55 s each on 16 vCPUs (AMD EPYC).", "rev-vdW-DF2 points that relax a cluster, with the search for lower states, in the DFT code (73 atoms): 80 s on 16 vCPUs (AMD EPYC).", "r²SCAN+rVV10 points that relax a cluster, with the search for lower states, in the DFT code (73 atoms): 15 s on one H100.", "PBEsol points that relax a cluster, with the search for lower states, in the DFT code (73 atoms): 13 s on one H100.", "rev-vdW-DF2 points that relax a cluster, with the search for lower states, in the DFT code (73 atoms): 27 s on one H100.", "r²SCAN+rVV10 single point of a clean slab, with the search for lower states, in the DFT code (72 atoms): 60 s on 16 vCPUs (AMD EPYC).", "r²SCAN+rVV10 states of a free atom in the DFT code (1 atoms): 51 s on 8 vCPUs (AMD EPYC).", "r²SCAN+rVV10 relaxation of a bulk metal in the DFT code (1 atoms): 11 s on 8 vCPUs (AMD EPYC).", "r²SCAN+rVV10 single point of a clean slab, for its band edges, in the DFT code (72 atoms): 10 s on one H200.", "PBEsol single point of a clean slab, with the search for lower states, in the DFT code (72 atoms): 51 s on 16 vCPUs (AMD EPYC).", "PBEsol states of a free atom in the DFT code (1 atoms): 18 s on 8 vCPUs (AMD EPYC).", "PBEsol relaxation of a bulk metal in the DFT code (1 atoms): 8 s on 8 vCPUs (AMD EPYC).", "rev-vdW-DF2 single point of a clean slab, with the search for lower states, in the DFT code (72 atoms): 53 s on 16 vCPUs (AMD EPYC).", "rev-vdW-DF2 states of a free atom in the DFT code (1 atoms): 38 s on 8 vCPUs (AMD EPYC).", "rev-vdW-DF2 relaxation of a bulk metal in the DFT code (1 atoms): 8 s on 8 vCPUs (AMD EPYC).", "HSE06+D3(BJ) single point of a clean slab, with the search for lower states, in the DFT code (72 atoms): 27 s on one H200.", "HSE06+D3(BJ) states of a free atom in the DFT code (1 atoms): 57 s on 8 vCPUs (AMD EPYC).", "HSE06+D3(BJ) single point of a clean slab, for its band edges, in the DFT code (72 atoms): 11 s on one H100."]}